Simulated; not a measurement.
{"material": "Fm-3m CaF₂(110) on I4mm BaSrTi₂O₆(100) [perovskite (110)]", "family": "junctions of semiconductors and insulators", "design": {"substrate": "BaSrTi2O6", "film": "CaF2", "fit": 1}, "method": "One abrupt interface between two stoichiometric slabs in vacuum, at 0 K, with the film strained to the substrate. Indices are on the axes of each space group's standard setting. Each crystal was relaxed beforehand in r²SCAN+rVV10 in VASP. The learned potential PET-MAD ranked its faces and endings, and with D3 chose the arrangement, and but for magnetic metals and some other magnets set the film's thinning and inner displacements and each slab's far face, which DFT holds as they are. r²SCAN+rVV10 in our DFT code (PAW, 480 eV, dipole correction) relaxed up to 6 Å on each side of the interface, and the same atoms of each slab alone, for up to three pairs of endings. The values are those of the pair with the highest work of separation less the cost of its two cuts, which is the potential's less what the bare slabs gain in DFT. Band edges are those of the unstrained bulk crystals in HSE06, plus any spin–orbit shift from r²SCAN in VASP, lined up by the atoms' potentials in each slab's middle, and followed to the interface along any field there.", "check_against_measurements": {"summary": "The valence offsets were compared with published measurements on 103 pairs, whatever face was measured, and the conduction offsets on 40, many of them derived from measured gaps. They were 0.91 and 0.93 eV off (root mean square). Half of the valence offsets were within 0.38 eV, but 19 missed by over 1 eV, and the worst by 3.9 eV. Sorted afterwards, those with a face that is said to be made neutral by a partly filled plane, or with a warning of a field, did no better than predicting no change, and those with a gap of over 6 eV were about 1.2 eV off. The work and the dipole are unchecked. About a fifth of the library was added after this comparison: most of its magnets, ordered alloys and semimetals, every crystal of over 24 atoms, and those with Pr, Nd or a noble gas.", "properties": {"valence offset": {"bar": "missed, with a mean error in a change of 0.92 eV, against a bar of 0.35 and 1.76 for predicting no change", "least_change_taken_as_resolved": "0.95 eV"}, "conduction offset": {"bar": "missed, with a mean error in a change of 0.70 eV, against a bar of 0.35 and 1.42 for predicting no change", "least_change_taken_as_resolved": "0.95 eV"}}}, "known_limit": "Our DFT code often warns that a k-mesh, which is shifted off Γ, lacks the crystal's symmetry. For 107 bulk crystals with that warning, the HSE06 gaps were within 0.1 eV of VASP's. Its effect on the slabs is untested.", "warnings": ["BaSrTi₂O₆ is a small ordered cell, which stands for a crystal whose mixed atoms are usually disordered. Its gap and band edges may differ from a random one's by a few tenths of an eV.", "Nothing tests how far the two crystals would react in time, or whether this interface could be grown. Other faces, endings or oxygen contents can give very different values."], "caution": "Some of these results are doubtful; see the notes after them.", "substrate": {"formula": "BaSrTi2O6", "space_group": "I4mm", "lattice_lengths_A": [5.577, 5.577, 7.928], "face": "(100)", "cells_in_the_ending": 1, "outer_planes_before_relaxing": "O₂, BaSrTi₂O₂ at 1.4 Å, O₄ at 2.8 Å (the cut goes through a plane of O₄, and leaves it partly filled, with O₂)", "on_the_relaxed_bare_face": "each element's outermost atom lies at a depth of 0.0 Å for O, 0.9 Å for Ba, 1.1 Å for Sr and 1.2 Å for Ti", "hse06_gap_eV": 3.31, "r2scan_rvv10_gap_without_spin_orbit_coupling_eV": 2.23, "spin_orbit_coupling_included": true, "bare_ionisation_energy_eV": 7.02, "bare_electron_affinity_eV": 3.72}, "film": {"formula": "CaF2", "space_group": "Fm-3m", "lattice_lengths_A": [5.427, 5.427, 5.427], "face": "(110)", "cells_in_the_ending": 1, "outer_planes_before_relaxing": "CaF₂, CaF₂ at 1.9 Å", "on_the_relaxed_bare_face": "each element's outermost atom lies at a depth of 0.0 Å for F and 0.2 Å for Ca", "note": "The lattice lengths are the unstrained crystal's, and the bare levels the strained film's.", "hse06_gap_eV": 9.49, "r2scan_rvv10_gap_without_spin_orbit_coupling_eV": 7.94, "spin_orbit_coupling_included": false, "bare_ionisation_energy_eV": 8.77, "bare_electron_affinity_eV": -0.73}, "fit": "2 cells of CaF₂(110) on 1 of BaSrTi₂O₆(100), with [001] along [010], in 44.2 Å² and 130 atoms; the film is strained by +3.3% and +2.8% in the plane and −2.8% along its normal", "values": {"valence_offset_eV": -3.61, "conduction_offset_eV": 2.57, "work_of_separation_J_per_m2": 1.16, "shortest_distance_across_A": 2.09, "interface_dipole_eV": -1.87, "alignment": "straddling (type I), with the lower conduction edge in BaSrTi₂O₆ and the higher valence edge in BaSrTi₂O₆"}, "standard_errors": {}, "definitions": {"valence_offset_eV": "The film's valence edge less the substrate's.", "conduction_offset_eV": "The film's conduction edge less the substrate's.", "work_of_separation_J_per_m2": "The energy to part the interface into two relaxed slabs, with the film still strained.", "shortest_distance_across_A": "The shortest distance between an atom of the substrate and one of the film.", "interface_dipole_eV": "How far joining raises the film's levels against the substrate's, from where a common vacuum level puts them."}, "search": ["the learned potential PET-MAD, with D3's dispersion, relaxed 32 placings, and has a work of separation of 1.33 J/m² for this one", "BaSrTi₂O₆ ends, before relaxing and in one cell of its face, in O₂, BaSrTi₂O₂ at 1.4 Å, O₄ at 2.8 Å (the cut goes through a plane of O₄, and leaves it partly filled, with O₂)", "CaF₂ ends, before relaxing and in one cell of its face, in CaF₂, CaF₂ at 1.9 Å", "BaSrTi₂O₆'s indices are on its ordered cell's axes, and its (100) is the (110) face of its parent perovskite"], "other_endings": [], "bonding": "shortest distance across 2.09 Å (F–Ti, the film's atom first); contacts within 1.17 times their covalent radii and 0.7 Å of both atoms' shortest: F–Ti 2.3 per nm² at 2.09 Å, Ca–O 4.5 per nm² at 2.25–2.29 Å, F–Sr 2.3 per nm² at 2.58 Å, F–Ba 4.5 per nm² at 2.75–2.95 Å", "structure": {"cell_A": [[5.577, 0.0, 0.0], [0.0, 7.928, 0.0], [0.0, 0.0, 51.2]], "symbols": "O O Ba Sr Ti Ti O O O O O O Ba Sr Ti Ti O O O O O O Ba Sr Ti Ti O O O O O O Ba Sr Ti Ti O O O O O O Ba Sr Ti Ti O O O O O O Ba Sr Ti Ti O O O O O O Ba Sr Ti Ti O O O O Ca F F Ca F F Ca F F Ca F F Ca F F Ca F F Ca F F Ca F F Ca F F Ca F F Ca F F Ca F F Ca F F Ca F F Ca F F Ca F F Ca F F Ca F F Ca F F Ca F F", "substrate_atoms": 70, "positions_from_the_learned_potential_A": [[1.21, 2.05, 6.71], [4.34, 5.78, 6.71], [5.57, 7.88, 7.63], [5.55, 3.92, 7.88], [3.04, 5.9, 7.88], [2.51, 1.96, 7.87], [2.77, 7.87, 7.75], [2.8, 3.89, 7.87], [4.06, 5.95, 9.36], [1.21, 5.86, 9.06], [1.5, 1.87, 9.36], [4.34, 1.91, 9.08], [2.77, 3.93, 10.64], [2.8, 7.92, 10.63], [5.52, 1.98, 10.59], [0.05, 5.98, 10.59], [5.57, 3.87, 10.59], [0.02, 7.84, 10.6], [1.4, 1.91, 12.0], [4.18, 1.91, 12.0], [4.19, 5.87, 12.0], [1.39, 5.87, 12.0], [0.0, 7.89, 13.4], [0.0, 3.95, 13.4], [2.79, 5.95, 13.4], [2.79, 1.98, 13.4], [2.79, 7.84, 13.4], [2.79, 3.88, 13.4], [4.19, 5.87, 14.79], [1.39, 5.87, 14.79], [1.4, 1.91, 14.79], [4.18, 1.91, 14.79], [2.79, 3.93, 16.18], [2.79, 7.92, 16.18], [0.0, 1.98, 16.18], [0.0, 5.95, 16.18], [0.0, 3.88, 16.18], [0.0, 7.84, 16.18], [1.4, 1.91, 17.57], [4.18, 1.91, 17.57], [4.19, 5.87, 17.58], [1.39, 5.87, 17.58], [0.0, 7.89, 18.97], [0.0, 3.95, 18.97], [2.79, 5.95, 18.97], [2.79, 1.98, 18.97], [2.79, 7.84, 18.97], [2.79, 3.88, 18.97], [4.17, 5.87, 20.36], [1.39, 5.86, 20.31], [1.43, 1.89, 20.44], [4.2, 1.94, 20.3], [2.79, 3.95, 21.7], [2.78, 7.84, 21.74], [0.05, 1.98, 21.79], [5.52, 6.01, 21.81], [0.0, 3.86, 21.8], [5.54, 7.85, 21.71], [1.13, 1.88, 23.37], [4.03, 1.85, 22.97], [4.27, 5.89, 23.2], [1.44, 5.97, 23.03], [5.49, 7.83, 25.13], [5.49, 3.97, 24.58], [2.58, 5.79, 24.49], [2.9, 1.88, 24.35], [2.74, 7.9, 24.55], [2.61, 3.88, 24.35], [1.37, 5.78, 25.78], [4.02, 2.14, 25.78], [0.28, 7.88, 44.3], [1.57, 5.9, 44.49], [4.57, 5.9, 44.49], [3.07, 5.9, 42.7], [4.44, 7.88, 42.58], [1.71, 7.88, 42.58], [0.29, 7.89, 40.71], [1.66, 5.9, 40.76], [4.49, 5.9, 40.76], [3.07, 5.91, 38.88], [4.45, 7.89, 38.88], [1.7, 7.89, 38.88], [0.29, 7.89, 37.01], [1.66, 5.9, 37.01], [4.49, 5.9, 37.01], [3.07, 5.91, 35.15], [4.45, 7.89, 35.15], [1.7, 7.89, 35.15], [0.29, 7.89, 33.28], [1.66, 5.9, 33.28], [4.49, 5.9, 33.28], [3.06, 5.9, 31.42], [4.41, 7.88, 31.3], [1.68, 7.88, 31.41], [0.19, 0.03, 29.48], [1.45, 6.01, 29.57], [4.27, 5.6, 29.35], [2.69, 6.05, 27.67], [4.19, 7.84, 27.79], [1.44, 0.16, 27.54], [0.28, 3.92, 44.3], [1.57, 1.94, 44.49], [4.57, 1.94, 44.49], [3.07, 1.94, 42.7], [4.44, 3.92, 42.58], [1.71, 3.92, 42.58], [0.29, 3.92, 40.71], [1.66, 1.94, 40.76], [4.49, 1.94, 40.76], [3.07, 1.94, 38.88], [4.45, 3.92, 38.88], [1.7, 3.92, 38.88], [0.29, 3.92, 37.01], [1.66, 1.94, 37.01], [4.49, 1.94, 37.01], [3.07, 1.94, 35.15], [4.45, 3.92, 35.15], [1.7, 3.92, 35.15], [0.29, 3.92, 33.28], [1.66, 1.94, 33.28], [4.49, 1.94, 33.28], [3.06, 1.94, 31.46], [4.49, 3.92, 31.43], [1.75, 3.95, 31.4], [0.35, 3.94, 29.61], [1.6, 1.89, 29.65], [4.47, 2.12, 29.42], [2.97, 1.85, 27.77], [4.08, 5.63, 25.91], [1.89, 3.86, 27.88]], "relaxed_positions_A": [[1.21, 2.05, 6.71], [4.34, 5.78, 6.71], [5.57, 7.88, 7.63], [5.55, 3.92, 7.88], [3.04, 5.9, 7.88], [2.51, 1.96, 7.87], [2.77, 7.87, 7.75], [2.8, 3.89, 7.87], [4.06, 5.95, 9.36], [1.21, 5.86, 9.06], [1.5, 1.87, 9.36], [4.34, 1.91, 9.08], [2.77, 3.93, 10.64], [2.8, 7.92, 10.63], [5.52, 1.98, 10.59], [0.05, 5.98, 10.59], [5.57, 3.87, 10.59], [0.02, 7.84, 10.6], [1.4, 1.91, 12.0], [4.18, 1.91, 12.0], [4.19, 5.87, 12.0], [1.39, 5.87, 12.0], [0.0, 7.89, 13.4], [0.0, 3.95, 13.4], [2.79, 5.95, 13.4], [2.79, 1.98, 13.4], [2.79, 7.84, 13.4], [2.79, 3.88, 13.4], [4.19, 5.87, 14.79], [1.39, 5.87, 14.79], [1.4, 1.91, 14.79], [4.18, 1.91, 14.79], [2.79, 3.93, 16.18], [2.79, 7.92, 16.18], [0.0, 1.98, 16.18], [0.0, 5.95, 16.18], [0.0, 3.88, 16.18], [0.0, 7.84, 16.18], [1.4, 1.91, 17.57], [4.18, 1.91, 17.57], [4.19, 5.87, 17.58], [1.39, 5.87, 17.58], [0.0, 7.89, 18.97], [0.0, 3.95, 18.97], [2.79, 5.95, 18.97], [2.79, 1.98, 18.97], [2.79, 7.84, 18.97], [2.79, 3.88, 18.97], [4.17, 5.87, 20.38], [1.38, 5.86, 20.32], [1.44, 1.89, 20.45], [4.21, 1.94, 20.32], [2.78, 3.95, 21.7], [2.77, 7.84, 21.74], [0.04, 1.98, 21.77], [5.52, 6.0, 21.8], [-0.0, 3.86, 21.81], [5.55, 7.86, 21.74], [1.14, 1.89, 23.39], [4.03, 1.84, 22.99], [4.27, 5.89, 23.21], [1.44, 5.96, 23.05], [5.51, 7.83, 25.02], [5.48, 3.97, 24.55], [2.59, 5.79, 24.49], [2.9, 1.87, 24.36], [2.74, 7.91, 24.57], [2.64, 3.88, 24.37], [1.37, 5.78, 25.79], [4.04, 2.13, 25.79], [0.3, 7.88, 44.29], [1.59, 5.9, 44.47], [4.58, 5.9, 44.47], [3.08, 5.9, 42.68], [4.45, 7.88, 42.57], [1.72, 7.88, 42.57], [0.3, 7.89, 40.7], [1.68, 5.9, 40.74], [4.5, 5.9, 40.74], [3.09, 5.9, 38.86], [4.46, 7.89, 38.86], [1.71, 7.88, 38.86], [0.3, 7.89, 37.0], [1.67, 5.9, 37.0], [4.5, 5.9, 37.0], [3.09, 5.9, 35.13], [4.46, 7.89, 35.13], [1.71, 7.88, 35.13], [0.3, 7.89, 33.26], [1.67, 5.9, 33.26], [4.5, 5.9, 33.26], [3.07, 5.9, 31.37], [4.43, 7.88, 31.32], [1.71, 7.88, 31.44], [0.19, 0.03, 29.46], [1.45, 6.02, 29.59], [4.27, 5.58, 29.37], [2.68, 6.05, 27.64], [4.13, 7.83, 27.9], [1.42, 0.18, 27.55], [0.3, 3.92, 44.29], [1.59, 1.94, 44.47], [4.58, 1.94, 44.47], [3.08, 1.94, 42.68], [4.45, 3.92, 42.57], [1.72, 3.92, 42.57], [0.3, 3.92, 40.7], [1.68, 1.94, 40.74], [4.5, 1.94, 40.74], [3.09, 1.94, 38.86], [4.46, 3.92, 38.86], [1.71, 3.92, 38.86], [0.3, 3.92, 37.0], [1.67, 1.94, 37.0], [4.5, 1.94, 37.0], [3.09, 1.94, 35.13], [4.46, 3.92, 35.13], [1.71, 3.92, 35.13], [0.3, 3.92, 33.26], [1.67, 1.94, 33.26], [4.5, 1.94, 33.26], [3.07, 1.94, 31.41], [4.49, 3.91, 31.45], [1.75, 3.95, 31.4], [0.35, 3.94, 29.6], [1.58, 1.88, 29.67], [4.45, 2.14, 29.44], [2.97, 1.84, 27.75], [4.09, 5.66, 25.93], [1.92, 3.86, 27.93]], "largest_force_eV_per_A": 0.031}, "notes_on_the_results": {"warnings": ["BaSrTi₂O₆'s bare levels, and so the dipole, are those of its partly filled plane, and may be far from a real surface's. So may the line-up, where the crystals hardly bond.", "The joined cell has rearranged, moving an atom of F in CaF₂ by 2.5 Å, and another search could end elsewhere.", "The crystals have begun to react or mix, and the values include that. These atoms have lost at least half of their shortest bonds to their own crystal, and are bonded to the other: 1 F of CaF₂ (from Ca to Ti)."]}, "run_times": ["structure search with the learned potential PET-MAD and D3 (130 atoms): 201 s on 16 vCPUs (Intel Xeon).", "r²SCAN+rVV10 potentials and edges of a bulk crystal in our DFT code, 2 runs (3 to 10 atoms): 9 to 10 s each on 16 vCPUs (AMD EPYC, Intel Xeon).", "HSE06 band edges of a bulk crystal in our DFT code, 2 runs (3 to 10 atoms): 5 to 11 s each on 16 vCPUs (AMD EPYC, Intel Xeon).", "r²SCAN+rVV10 relaxation of a slab in our DFT code, 3 runs (60 to 130 atoms): 54 to 368 s each on 16 vCPUs (AMD EPYC).", "r²SCAN+rVV10 single point of a slab in our DFT code, 3 runs (60 to 130 atoms): 27 to 170 s each on 16 vCPUs (AMD EPYC, Intel Xeon)."]}